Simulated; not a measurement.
{"material": "P2₁/m ZrS₃(001) on Pm-3m RbCaF₃(110)", "family": "junctions of semiconductors and insulators", "design": {"substrate": "RbCaF3", "film": "ZrS3", "fit": 1}, "method": "One abrupt interface between two stoichiometric slabs in vacuum, at 0 K, with the film strained to the substrate. Indices are on the axes of each space group's standard setting. Each crystal was relaxed beforehand in r²SCAN+rVV10 in VASP. The learned potential PET-MAD ranked its faces and endings, and with D3 chose the arrangement, and but for magnetic metals and some other magnets set the film's thinning and inner displacements and each slab's far face, which DFT holds as they are. r²SCAN+rVV10 in our DFT code (PAW, 480 eV, dipole correction) relaxed up to 6 Å on each side of the interface, and the same atoms of each slab alone, for up to three pairs of endings. The values are those of the pair with the highest work of separation less the cost of its two cuts, which is the potential's less what the bare slabs gain in DFT. Band edges are those of the unstrained bulk crystals in HSE06, plus any spin–orbit shift from r²SCAN in VASP, lined up by the atoms' potentials in each slab's middle, and followed to the interface along any field there.", "check_against_measurements": {"summary": "The valence offsets were compared with published measurements on 103 pairs, whatever face was measured, and the conduction offsets on 40, many of them derived from measured gaps. They were 0.91 and 0.93 eV off (root mean square). Half of the valence offsets were within 0.38 eV, but 19 missed by over 1 eV, and the worst by 3.9 eV. Sorted afterwards, those with a face that is said to be made neutral by a partly filled plane, or with a warning of a field, did no better than predicting no change, and those with a gap of over 6 eV were about 1.2 eV off. The work and the dipole are unchecked. About a fifth of the library was added after this comparison: most of its magnets, ordered alloys and semimetals, every crystal of over 24 atoms, and those with Pr, Nd or a noble gas.", "properties": {"valence offset": {"bar": "missed, with a mean error in a change of 0.92 eV, against a bar of 0.35 and 1.76 for predicting no change", "least_change_taken_as_resolved": "0.95 eV"}, "conduction offset": {"bar": "missed, with a mean error in a change of 0.70 eV, against a bar of 0.35 and 1.42 for predicting no change", "least_change_taken_as_resolved": "0.95 eV"}}}, "warnings": ["Nothing tests how far the two crystals would react in time, or whether this interface could be grown. Other faces, endings or oxygen contents can give very different values."], "caution": "Some of these results are doubtful; see the notes after them.", "substrate": {"formula": "RbCaF3", "space_group": "Pm-3m", "lattice_lengths_A": [4.438, 4.438, 4.438], "face": "(110)", "cells_in_the_ending": 1, "outer_planes_before_relaxing": "F, RbCaF at 1.6 Å (the cut goes through a plane of F₂, and leaves it partly filled, with F)", "on_the_relaxed_bare_face": "each element's outermost atom lies at a depth of 0.0 Å for F, 1.0 Å for Ca and 1.1 Å for Rb", "hse06_gap_eV": 8.72, "r2scan_rvv10_gap_without_spin_orbit_coupling_eV": 7.38, "spin_orbit_coupling_included": true, "bare_ionisation_energy_eV": 9.56, "bare_electron_affinity_eV": 0.84}, "film": {"formula": "ZrS3", "space_group": "P2_1/m", "lattice_lengths_A": [5.143, 3.637, 9.022], "face": "(001)", "cells_in_the_ending": 1, "outer_planes_before_relaxing": "S₂, Zr at 1.6 Å, S at 2.5 Å", "on_the_relaxed_bare_face": "each element's outermost atom lies at a depth of 0.0 Å for S and 1.6 Å for Zr", "note": "The lattice lengths are the unstrained crystal's, and the bare levels the strained film's.", "hse06_gap_eV": 1.97, "r2scan_rvv10_gap_without_spin_orbit_coupling_eV": 1.43, "spin_orbit_coupling_included": true, "bare_ionisation_energy_eV": 6.59, "bare_electron_affinity_eV": 4.62}, "fit": "3 cells of ZrS₃(001) on 2 of RbCaF₃(110), with [1-10] along [1-10], in 55.7 Å² and 132 atoms; the film is strained by −0.4% and −0.4% in the plane and +0.4% along its normal", "values": {"valence_offset_eV": 2.63, "conduction_offset_eV": -4.12, "work_of_separation_J_per_m2": 0.3, "shortest_distance_across_A": 3.04, "interface_dipole_eV": -0.34, "alignment": "straddling (type I), with the lower conduction edge in ZrS₃ and the higher valence edge in ZrS₃"}, "standard_errors": {}, "definitions": {"valence_offset_eV": "The film's valence edge less the substrate's.", "conduction_offset_eV": "The film's conduction edge less the substrate's.", "work_of_separation_J_per_m2": "The energy to part the interface into two relaxed slabs, with the film still strained.", "shortest_distance_across_A": "The shortest distance between an atom of the substrate and one of the film.", "interface_dipole_eV": "How far joining raises the film's levels against the substrate's, from where a common vacuum level puts them."}, "search": ["the learned potential PET-MAD, with D3's dispersion, relaxed 32 placings, and has a work of separation of 0.34 J/m² for this one", "RbCaF₃ ends, before relaxing and in one cell of its face, in F, RbCaF at 1.6 Å (the cut goes through a plane of F₂, and leaves it partly filled, with F)", "ZrS₃ ends, before relaxing and in one cell of its face, in S₂, Zr at 1.6 Å, S at 2.5 Å"], "other_endings": [], "bonding": "shortest distance across 3.04 Å (S–F, the film's atom first); contacts within 1.17 times their covalent radii and 0.7 Å of both atoms' shortest: S–Ca 3.6 per nm² at 3.24–3.28 Å, S–Rb 7.2 per nm² at 3.61–3.72 Å", "structure": {"cell_A": [[0.0, 6.276, 0.0], [-8.875, 0.0, 0.0], [0.0, 0.0, 57.6]], "symbols": "F Rb Ca F F F Rb Ca F F F Rb Ca F F F Rb Ca F F F Rb Ca F F F Rb Ca F F F Rb Ca F F F Rb Ca F F F Rb Ca F F F Rb Ca F F F Rb Ca F F F Rb Ca F F S S Zr S S Zr S S S S Zr S S Zr S S S S Zr S S Zr S S S S Zr S S Zr S S S S Zr S S Zr S S S S Zr S S Zr S S S S Zr S S Zr S S S S Zr S S Zr S S S S Zr S S Zr S S", "substrate_atoms": 60, "positions_from_the_learned_potential_A": [[-2.22, 1.98, 6.89], [-4.43, 3.1, 8.0], [-2.21, 0.09, 7.91], [-4.43, 6.0, 7.79], [-2.22, 4.56, 9.28], [-2.22, 1.3, 9.72], [-4.44, 6.25, 11.11], [-2.22, 3.12, 11.01], [-4.44, 3.17, 11.04], [-2.22, 1.57, 12.61], [-2.22, 4.71, 12.61], [-4.44, 3.14, 14.18], [-2.22, 0.0, 14.18], [-4.44, 0.0, 14.18], [-2.22, 4.71, 15.74], [-2.22, 1.57, 15.74], [-4.44, 0.0, 17.31], [-2.22, 3.14, 17.31], [-4.44, 3.14, 17.31], [-2.22, 1.57, 18.88], [-2.22, 4.71, 18.88], [-4.42, 3.11, 20.41], [-2.22, 6.27, 20.47], [-4.44, 0.02, 20.42], [-2.2, 4.46, 21.78], [-2.24, 1.46, 22.18], [-4.44, 0.02, 23.52], [-2.21, 3.25, 23.61], [-4.43, 2.93, 23.68], [-2.24, 5.16, 24.59], [-6.65, 1.98, 6.89], [-8.87, 3.1, 8.0], [-6.65, 0.09, 7.91], [-8.87, 6.0, 7.79], [-6.66, 4.56, 9.28], [-6.66, 1.3, 9.72], [-8.87, 6.25, 11.11], [-6.65, 3.12, 11.01], [-8.87, 3.17, 11.04], [-6.66, 1.57, 12.61], [-6.66, 4.71, 12.61], [0.0, 3.14, 14.18], [-6.66, 0.0, 14.18], [0.0, 0.0, 14.18], [-6.66, 4.71, 15.74], [-6.66, 1.57, 15.74], [0.0, 0.0, 17.31], [-6.66, 3.14, 17.31], [0.0, 3.14, 17.31], [-6.66, 1.57, 18.88], [-6.66, 4.71, 18.88], [-8.87, 3.11, 20.41], [-6.65, 6.26, 20.48], [-8.87, 0.04, 20.44], [-6.65, 4.41, 21.73], [-6.64, 1.43, 22.19], [-0.04, 0.01, 23.42], [-6.65, 3.23, 23.58], [-8.87, 2.91, 23.62], [-6.71, 5.18, 24.48], [-7.37, 4.26, 50.71], [-0.27, 1.76, 50.69], [-2.34, 1.96, 49.13], [-0.86, 4.05, 48.21], [-0.86, 0.91, 47.26], [-8.26, 3.01, 46.34], [-1.46, 3.2, 44.78], [-0.27, 4.88, 44.76], [-0.79, 1.03, 41.72], [-8.46, 2.71, 41.7], [-1.67, 2.91, 40.13], [-0.19, 5.0, 39.23], [-0.19, 1.86, 38.26], [-7.58, 3.95, 37.36], [-0.79, 4.15, 35.79], [-2.56, 1.65, 35.77], [-0.12, 1.98, 32.73], [-7.79, 3.66, 32.71], [-1.0, 3.86, 31.15], [-2.48, 1.77, 30.23], [-8.4, 2.81, 29.28], [-1.0, 0.72, 28.37], [-0.1, 5.11, 26.82], [-1.9, 2.6, 26.74], [-1.46, 0.07, 50.71], [-3.22, 3.85, 50.69], [-5.3, 4.05, 49.13], [-3.82, 6.14, 48.21], [-3.82, 3.01, 47.26], [-2.34, 5.1, 46.34], [-4.42, 5.29, 44.78], [-3.23, 0.7, 44.76], [-3.74, 3.12, 41.72], [-2.55, 4.8, 41.7], [-4.63, 5.0, 40.13], [-3.15, 0.82, 39.23], [-3.15, 3.95, 38.26], [-1.67, 6.05, 37.36], [-3.75, 6.24, 35.79], [-5.52, 3.74, 35.77], [-3.07, 4.07, 32.73], [-1.88, 5.75, 32.71], [-3.96, 5.95, 31.15], [-5.44, 3.85, 30.24], [-2.48, 4.9, 29.28], [-3.96, 2.81, 28.37], [-3.09, 0.9, 26.83], [-4.83, 4.7, 26.83], [-4.41, 2.17, 50.71], [-6.18, 5.94, 50.69], [-8.26, 6.14, 49.13], [-6.78, 1.96, 48.21], [-6.78, 5.1, 47.26], [-5.3, 0.91, 46.34], [-7.38, 1.11, 44.78], [-6.19, 2.79, 44.76], [-6.7, 5.21, 41.72], [-5.5, 0.62, 41.7], [-7.59, 0.82, 40.13], [-6.11, 2.91, 39.23], [-6.11, 6.04, 38.26], [-4.63, 1.86, 37.36], [-6.71, 2.06, 35.79], [-8.48, 5.83, 35.77], [-6.03, 6.16, 32.73], [-4.83, 1.57, 32.71], [-6.92, 1.76, 31.15], [-8.4, 5.95, 30.24], [-5.44, 0.72, 29.28], [-6.91, 4.91, 28.37], [-6.03, 3.03, 26.77], [-7.8, 0.54, 26.83]], "relaxed_positions_A": [[-2.22, 1.98, 6.89], [-4.43, 3.1, 8.0], [-2.21, 0.09, 7.91], [-4.43, 6.0, 7.79], [-2.22, 4.56, 9.28], [-2.22, 1.3, 9.72], [-4.44, 6.25, 11.11], [-2.22, 3.12, 11.01], [-4.44, 3.17, 11.04], [-2.22, 1.57, 12.61], [-2.22, 4.71, 12.61], [-4.44, 3.14, 14.18], [-2.22, 0.0, 14.18], [-4.44, 0.0, 14.18], [-2.22, 4.71, 15.74], [-2.22, 1.57, 15.74], [-4.44, 0.0, 17.31], [-2.22, 3.14, 17.31], [-4.44, 3.14, 17.31], [-2.22, 1.57, 18.88], [-2.22, 4.71, 18.88], [-4.43, 3.11, 20.4], [-2.22, 6.27, 20.46], [-4.44, 0.03, 20.44], [-2.2, 4.46, 21.77], [-2.24, 1.46, 22.18], [-4.45, 0.0, 23.48], [-2.22, 3.25, 23.59], [-4.44, 2.93, 23.66], [-2.24, 5.16, 24.56], [-6.65, 1.98, 6.89], [-8.87, 3.1, 8.0], [-6.65, 0.09, 7.91], [-8.87, 6.0, 7.79], [-6.66, 4.56, 9.28], [-6.66, 1.3, 9.72], [-8.87, 6.25, 11.11], [-6.65, 3.12, 11.01], [-8.87, 3.17, 11.04], [-6.66, 1.57, 12.61], [-6.66, 4.71, 12.61], [0.0, 3.14, 14.18], [-6.66, 0.0, 14.18], [0.0, 0.0, 14.18], [-6.66, 4.71, 15.74], [-6.66, 1.57, 15.74], [0.0, 0.0, 17.31], [-6.66, 3.14, 17.31], [0.0, 3.14, 17.31], [-6.66, 1.57, 18.88], [-6.66, 4.71, 18.88], [-8.88, 3.11, 20.39], [-6.66, 6.26, 20.47], [-8.88, 0.04, 20.44], [-6.65, 4.42, 21.73], [-6.65, 1.43, 22.18], [-0.04, -0.01, 23.4], [-6.67, 3.23, 23.56], [-8.88, 2.92, 23.61], [-6.7, 5.17, 24.49], [-7.36, 4.25, 50.7], [-0.26, 1.76, 50.69], [-2.33, 1.96, 49.12], [-0.85, 4.05, 48.2], [-0.85, 0.91, 47.25], [-8.25, 3.0, 46.34], [-1.45, 3.2, 44.77], [-0.26, 4.88, 44.75], [-0.78, 1.03, 41.71], [-8.45, 2.71, 41.69], [-1.66, 2.9, 40.13], [-0.18, 5.0, 39.23], [-0.18, 1.86, 38.25], [-7.58, 3.95, 37.35], [-0.78, 4.15, 35.79], [-2.55, 1.65, 35.77], [-0.11, 1.98, 32.73], [-7.78, 3.66, 32.71], [-0.99, 3.85, 31.14], [-2.47, 1.76, 30.24], [-8.39, 2.81, 29.27], [-0.99, 0.71, 28.37], [-0.1, 5.1, 26.82], [-1.89, 2.59, 26.74], [-1.45, 0.07, 50.7], [-3.21, 3.85, 50.69], [-5.29, 4.05, 49.12], [-3.81, 6.14, 48.2], [-3.81, 3.0, 47.25], [-2.33, 5.09, 46.34], [-4.41, 5.29, 44.77], [-3.22, 0.7, 44.75], [-3.74, 3.12, 41.71], [-2.54, 4.8, 41.69], [-4.62, 5.0, 40.13], [-3.14, 0.81, 39.23], [-3.14, 3.95, 38.25], [-1.66, 6.04, 37.35], [-3.74, 6.24, 35.79], [-5.51, 3.74, 35.77], [-3.07, 4.07, 32.73], [-1.87, 5.75, 32.71], [-3.95, 5.95, 31.14], [-5.43, 3.85, 30.24], [-2.47, 4.9, 29.27], [-3.95, 2.81, 28.37], [-3.09, 0.9, 26.83], [-4.81, 4.69, 26.82], [-4.41, 2.16, 50.7], [-6.17, 5.94, 50.69], [-8.25, 6.14, 49.12], [-6.77, 1.95, 48.2], [-6.77, 5.1, 47.25], [-5.29, 0.91, 46.34], [-7.37, 1.11, 44.77], [-6.18, 2.79, 44.75], [-6.69, 5.21, 41.71], [-5.5, 0.62, 41.69], [-7.58, 0.81, 40.13], [-6.1, 2.91, 39.23], [-6.1, 6.04, 38.25], [-4.62, 1.86, 37.35], [-6.7, 2.06, 35.79], [-8.47, 5.83, 35.77], [-6.02, 6.16, 32.73], [-4.83, 1.57, 32.71], [-6.91, 1.76, 31.14], [-8.39, 5.95, 30.24], [-5.43, 0.72, 29.27], [-6.9, 4.91, 28.36], [-6.02, 3.02, 26.77], [-7.8, 0.53, 26.81]], "largest_force_eV_per_A": 0.046}, "notes_on_the_results": {"warnings": ["RbCaF₃'s bare levels, and so the dipole, are those of its partly filled plane, and may be far from a real surface's. So may the line-up, where the crystals hardly bond."]}, "run_times": ["structure search with the learned potential PET-MAD and D3 (132 atoms): 336 s on 16 vCPUs (AMD EPYC).", "r²SCAN+rVV10 potentials and edges of a bulk crystal in our DFT code, 2 runs (5 to 8 atoms): 3 to 8 s each on 16 vCPUs (AMD EPYC).", "HSE06 band edges of a bulk crystal in our DFT code, 2 runs (5 to 8 atoms): 7 to 9 s each on 16 vCPUs (AMD EPYC, Intel Xeon).", "r²SCAN+rVV10 relaxation of a slab in our DFT code, 3 runs (60 to 132 atoms): 81 to 380 s each on 16 vCPUs (Intel Xeon).", "r²SCAN+rVV10 single point of a slab in our DFT code, 3 runs (60 to 132 atoms): 35 to 193 s each on 16 vCPUs (AMD EPYC)."]}